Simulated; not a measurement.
{"material": "Cmcm Sr₃Sn₂O₇(100) on I-4 Cu₂ZnSnSe₄(100)", "family": "junctions of semiconductors and insulators", "design": {"substrate": "Cu2ZnSnSe4", "film": "Sr3Sn2O7", "fit": 1}, "method": "One abrupt interface between two stoichiometric slabs in vacuum, at 0 K, with the film strained to the substrate. Indices are on the axes of each space group's standard setting. Each crystal was relaxed beforehand in r²SCAN+rVV10 in VASP. The learned potential PET-MAD ranked its faces and endings, and with D3 chose the arrangement, and but for magnetic metals and some other magnets set the film's thinning and inner displacements and each slab's far face, which DFT holds as they are. r²SCAN+rVV10 in our DFT code (PAW, 480 eV, dipole correction) relaxed up to 6 Å on each side of the interface, and the same atoms of each slab alone, for up to three pairs of endings. The values are those of the pair with the highest work of separation less the cost of its two cuts, which is the potential's less what the bare slabs gain in DFT. Band edges are those of the unstrained bulk crystals in HSE06, plus any spin–orbit shift from r²SCAN in VASP, lined up by the atoms' potentials in each slab's middle, and followed to the interface along any field there.", "check_against_measurements": {"summary": "The valence offsets were compared with published measurements on 103 pairs, whatever face was measured, and the conduction offsets on 40, many of them derived from measured gaps. They were 0.91 and 0.93 eV off (root mean square). Half of the valence offsets were within 0.38 eV, but 19 missed by over 1 eV, and the worst by 3.9 eV. Sorted afterwards, those with a face that is said to be made neutral by a partly filled plane, or with a warning of a field, did no better than predicting no change, and those with a gap of over 6 eV were about 1.2 eV off. The work and the dipole are unchecked. About a fifth of the library was added after this comparison: most of its magnets, ordered alloys and semimetals, every crystal of over 24 atoms, and those with Pr, Nd or a noble gas.", "properties": {"valence offset": {"bar": "missed, with a mean error in a change of 0.92 eV, against a bar of 0.35 and 1.76 for predicting no change", "least_change_taken_as_resolved": "0.95 eV"}, "conduction offset": {"bar": "missed, with a mean error in a change of 0.70 eV, against a bar of 0.35 and 1.42 for predicting no change", "least_change_taken_as_resolved": "0.95 eV"}}}, "warnings": ["Nothing tests how far the two crystals would react in time, or whether this interface could be grown. Other faces, endings or oxygen contents can give very different values."], "caution": "Some of these results are doubtful; see the notes after them.", "substrate": {"formula": "Cu2ZnSnSe4", "space_group": "I-4", "lattice_lengths_A": [5.678, 5.678, 11.33], "face": "(100)", "cells_in_the_ending": 1, "outer_planes_before_relaxing": "Se₂, Cu₂ZnSn at 1.5 Å, Se₄ at 2.9 Å (the cut goes through a plane of Se₄, and leaves it partly filled, with Se₂)", "on_the_relaxed_bare_face": "each element's outermost atom lies at a depth of 0.0 Å for Se, 1.4 Å for Sn, 1.8 Å for Cu and 1.9 Å for Zn", "hse06_gap_eV": 0.76, "r2scan_rvv10_gap_without_spin_orbit_coupling_eV": 0.08, "spin_orbit_coupling_included": true, "bare_ionisation_energy_eV": 6.0, "bare_electron_affinity_eV": 5.23}, "film": {"formula": "Sr3Sn2O7", "space_group": "Cmcm", "lattice_lengths_A": [20.533, 5.791, 5.709], "face": "(100)", "cells_in_the_ending": 1, "outer_planes_before_relaxing": "Sr₂O₂, Sn₂O₂ at 1.9 Å, O₂ at 2.3 Å", "on_the_relaxed_bare_face": "each element's outermost atom lies at a depth of 0.0 Å for O, 0.2 Å for Sr and 2.0 Å for Sn", "note": "The lattice lengths are the unstrained crystal's, and the bare levels the strained film's.", "hse06_gap_eV": 4.13, "r2scan_rvv10_gap_without_spin_orbit_coupling_eV": 3.16, "spin_orbit_coupling_included": true, "bare_ionisation_energy_eV": 5.23, "bare_electron_affinity_eV": 1.1}, "fit": "2 cells of Sr₃Sn₂O₇(100) on 1 of Cu₂ZnSnSe₄(100), with [010] along [010], in 64.3 Å² and 160 atoms; the film is strained by −0.8% and −1.9% in the plane and +1.3% along its normal", "values": {"valence_offset_eV": -1.39, "conduction_offset_eV": 1.98, "work_of_separation_J_per_m2": 0.39, "shortest_distance_across_A": 1.98, "interface_dipole_eV": -2.16, "alignment": "straddling (type I), with the lower conduction edge in Cu₂ZnSnSe₄ and the higher valence edge in Cu₂ZnSnSe₄"}, "standard_errors": {}, "definitions": {"valence_offset_eV": "The film's valence edge less the substrate's.", "conduction_offset_eV": "The film's conduction edge less the substrate's.", "work_of_separation_J_per_m2": "The energy to part the interface into two relaxed slabs, with the film still strained.", "shortest_distance_across_A": "The shortest distance between an atom of the substrate and one of the film.", "interface_dipole_eV": "How far joining raises the film's levels against the substrate's, from where a common vacuum level puts them."}, "search": ["the learned potential PET-MAD, with D3's dispersion, relaxed 32 placings of 2 pairs of endings, and has a work of separation of 0.42 J/m² for this one", "Cu₂ZnSnSe₄ ends, before relaxing and in one cell of its face, in Se₂, Cu₂ZnSn at 1.5 Å, Se₄ at 2.9 Å (the cut goes through a plane of Se₄, and leaves it partly filled, with Se₂)", "Sr₃Sn₂O₇ ends, before relaxing and in one cell of its face, in Sr₂O₂, Sn₂O₂ at 1.9 Å, O₂ at 2.3 Å"], "other_endings": ["in the same DFT with Cu₂ZnSnSe₄ ending in another arrangement of the same planes, which ranks 0.23 J/m² behind: valence offset −0.46 eV, conduction offset +2.91 eV, dipole −0.52 eV and work of separation 0.19 J/m², with a bare ionisation energy of 5.29 eV for Cu₂ZnSnSe₄ and O–Se nearest across (its joined cell's furthest atom, of Cu, moved 1.10 Å; less sure, for next to no gap in the joined cell)"], "bonding": "shortest distance across 1.98 Å (O–Se, the film's atom first); contacts within 1.17 times their covalent radii and 0.7 Å of both atoms' shortest: O–Se 1.6 per nm² at 1.98 Å, Sr–Se 3.1 per nm² at 3.32–3.42 Å", "structure": {"cell_A": [[5.678, 0.0, 0.0], [0.0, 11.33, 0.0], [0.0, 0.0, 57.6]], "symbols": "Se Se Cu Cu Zn Sn Se Se Se Se Cu Cu Zn Sn Se Se Se Se Cu Cu Zn Sn Se Se Se Se Cu Cu Zn Sn Se Se Se Se Cu Cu Zn Sn Se Se Se Se Cu Cu Zn Sn Se Se Se Se Cu Cu Zn Sn Se Se Se Se Cu Cu Zn Sn Se Se O O Sr Sr O O Sn Sn O O Sr Sr O O O O Sn Sn O O Sr Sr O O O O Sr Sr O O Sn Sn O O Sr Sr O O O O Sn Sn O O Sr Sr O O O O Sr Sr O O Sn Sn O O Sr Sr O O O O Sn Sn O O Sr Sr O O O O Sr Sr O O Sn Sn O O Sr Sr O O O O Sn Sn O O Sr Sr O O", "substrate_atoms": 64, "positions_from_the_learned_potential_A": [[4.4, 1.29, 6.78], [1.31, 4.44, 6.71], [2.57, 5.01, 8.5], [0.0, 8.5, 9.4], [3.07, 0.71, 8.55], [0.04, 2.94, 8.17], [1.52, 6.89, 9.7], [4.14, 10.08, 9.75], [4.23, 4.24, 9.91], [1.34, 1.43, 9.94], [5.63, 11.25, 11.24], [2.82, 2.81, 11.24], [5.68, 5.66, 11.25], [2.82, 8.48, 11.28], [4.21, 1.36, 12.59], [1.52, 4.31, 12.63], [1.32, 9.97, 12.74], [4.31, 7.02, 12.78], [2.84, 5.67, 14.1], [0.0, 8.5, 14.1], [2.84, 11.33, 14.1], [0.0, 2.83, 14.1], [1.37, 7.02, 15.43], [4.36, 9.97, 15.47], [4.16, 4.31, 15.58], [1.47, 1.36, 15.62], [0.0, 0.0, 16.94], [2.84, 2.83, 16.94], [0.0, 5.67, 16.94], [2.84, 8.5, 16.94], [4.21, 1.36, 18.27], [1.52, 4.31, 18.31], [1.32, 9.97, 18.42], [4.31, 7.02, 18.46], [2.84, 5.67, 19.78], [0.0, 8.5, 19.78], [2.84, 0.0, 19.78], [0.0, 2.83, 19.78], [1.37, 7.02, 21.1], [4.36, 9.97, 21.15], [4.16, 4.31, 21.26], [1.47, 1.36, 21.3], [0.0, 0.0, 22.62], [2.84, 2.83, 22.62], [0.0, 5.67, 22.62], [2.84, 8.5, 22.62], [4.21, 1.36, 23.94], [1.52, 4.31, 23.99], [1.31, 9.97, 24.1], [4.32, 7.02, 24.14], [2.91, 5.58, 25.47], [5.68, 8.48, 25.52], [2.85, 11.31, 25.45], [0.04, 2.8, 25.42], [1.53, 7.09, 26.77], [4.28, 9.92, 26.86], [4.37, 4.37, 26.97], [1.34, 1.21, 27.02], [0.22, 10.79, 28.26], [2.83, 2.82, 27.43], [5.41, 6.32, 28.03], [2.72, 8.65, 28.54], [1.36, 10.09, 30.11], [4.21, 7.04, 29.84], [0.77, 2.63, 50.89], [2.99, 5.42, 50.89], [3.23, 2.62, 50.7], [0.54, 5.43, 50.7], [4.71, 4.02, 49.12], [4.72, 1.19, 49.14], [0.46, 2.61, 48.88], [3.31, 5.44, 48.88], [1.87, 4.03, 48.55], [1.89, 1.2, 48.56], [0.49, 5.45, 46.83], [3.27, 2.62, 46.83], [3.68, 5.45, 46.84], [0.08, 2.6, 46.84], [1.88, 4.03, 45.1], [1.88, 1.2, 45.1], [3.3, 5.45, 44.81], [0.46, 2.61, 44.81], [4.72, 4.03, 44.56], [4.72, 1.2, 44.55], [0.5, 5.44, 42.95], [3.26, 2.62, 42.94], [3.01, 5.44, 42.76], [0.75, 2.62, 42.76], [3.58, 2.62, 40.54], [0.18, 5.44, 40.54], [0.42, 2.61, 40.35], [3.34, 5.44, 40.35], [1.88, 4.03, 38.74], [1.88, 1.2, 38.74], [3.3, 2.61, 38.49], [0.46, 5.45, 38.49], [4.72, 4.03, 38.19], [4.72, 1.2, 38.19], [3.31, 5.53, 36.44], [0.45, 2.69, 36.45], [0.81, 5.38, 36.46], [2.95, 2.53, 36.46], [4.47, 4.23, 34.68], [4.99, 1.42, 34.67], [0.47, 5.4, 34.41], [3.29, 2.56, 34.41], [1.6, 3.71, 34.25], [2.17, 0.87, 34.22], [3.37, 5.22, 32.51], [0.38, 2.44, 32.52], [0.2, 5.44, 32.39], [3.56, 2.67, 32.38], [0.77, 8.29, 50.89], [2.99, 11.09, 50.89], [3.23, 8.29, 50.7], [0.54, 11.1, 50.7], [4.71, 9.69, 49.12], [4.72, 6.86, 49.14], [0.46, 8.28, 48.88], [3.31, 11.11, 48.88], [1.87, 9.7, 48.55], [1.89, 6.87, 48.56], [0.49, 11.11, 46.83], [3.27, 8.28, 46.83], [3.68, 11.12, 46.84], [0.08, 8.27, 46.84], [1.88, 9.69, 45.1], [1.88, 6.86, 45.1], [3.3, 11.11, 44.81], [0.46, 8.28, 44.81], [4.72, 9.7, 44.56], [4.72, 6.87, 44.55], [0.5, 11.11, 42.95], [3.26, 8.28, 42.94], [3.01, 11.11, 42.76], [0.75, 8.28, 42.76], [3.58, 8.29, 40.54], [0.18, 11.11, 40.54], [0.42, 8.28, 40.35], [3.34, 11.11, 40.35], [1.88, 9.69, 38.74], [1.88, 6.86, 38.74], [3.3, 8.28, 38.49], [0.46, 11.11, 38.49], [4.72, 9.7, 38.19], [4.72, 6.87, 38.19], [3.31, 11.2, 36.46], [0.44, 8.36, 36.44], [0.81, 11.05, 36.45], [2.95, 8.21, 36.45], [4.46, 9.93, 34.69], [4.96, 7.06, 34.68], [0.47, 11.07, 34.4], [3.29, 8.24, 34.41], [1.58, 9.37, 34.21], [2.16, 6.54, 34.22], [3.4, 10.91, 32.49], [0.38, 8.02, 32.47], [0.18, 11.22, 32.38], [3.59, 8.36, 32.42]], "relaxed_positions_A": [[4.4, 1.29, 6.78], [1.31, 4.44, 6.71], [2.57, 5.01, 8.5], [0.0, 8.5, 9.4], [3.07, 0.71, 8.55], [0.04, 2.94, 8.17], [1.52, 6.89, 9.7], [4.14, 10.08, 9.75], [4.23, 4.24, 9.91], [1.34, 1.43, 9.94], [5.63, 11.25, 11.24], [2.82, 2.81, 11.24], [5.68, 5.66, 11.25], [2.82, 8.48, 11.28], [4.21, 1.36, 12.59], [1.52, 4.31, 12.63], [1.32, 9.97, 12.74], [4.31, 7.02, 12.78], [2.84, 5.67, 14.1], [0.0, 8.5, 14.1], [2.84, 11.33, 14.1], [0.0, 2.83, 14.1], [1.37, 7.02, 15.43], [4.36, 9.97, 15.47], [4.16, 4.31, 15.58], [1.47, 1.36, 15.62], [0.0, 0.0, 16.94], [2.84, 2.83, 16.94], [0.0, 5.67, 16.94], [2.84, 8.5, 16.94], [4.21, 1.36, 18.27], [1.52, 4.31, 18.31], [1.32, 9.97, 18.42], [4.31, 7.02, 18.46], [2.84, 5.67, 19.78], [0.0, 8.5, 19.78], [2.84, 0.0, 19.78], [0.0, 2.83, 19.78], [1.37, 7.02, 21.1], [4.36, 9.97, 21.15], [4.16, 4.31, 21.26], [1.47, 1.36, 21.3], [0.0, 0.0, 22.62], [2.84, 2.83, 22.62], [0.0, 5.67, 22.62], [2.84, 8.5, 22.62], [4.21, 1.36, 23.94], [1.52, 4.31, 23.99], [1.33, 9.98, 24.11], [4.31, 7.02, 24.14], [2.94, 5.54, 25.49], [5.68, 8.46, 25.51], [2.89, 11.31, 25.5], [0.05, 2.77, 25.44], [1.54, 7.09, 26.73], [4.28, 9.89, 26.89], [4.38, 4.32, 27.0], [1.29, 1.15, 27.07], [0.11, 10.66, 28.49], [2.78, 2.79, 27.31], [5.25, 6.51, 27.83], [2.43, 8.86, 28.55], [0.98, 10.53, 30.61], [4.06, 7.13, 29.69], [0.81, 2.66, 50.8], [3.04, 5.46, 50.8], [3.27, 2.65, 50.6], [0.58, 5.47, 50.6], [4.76, 4.05, 49.02], [4.77, 1.22, 49.05], [0.5, 2.64, 48.78], [3.35, 5.48, 48.78], [1.92, 4.07, 48.45], [1.93, 1.23, 48.47], [0.54, 5.48, 46.73], [3.32, 2.65, 46.73], [3.72, 5.48, 46.74], [0.13, 2.63, 46.74], [1.93, 4.06, 45.01], [1.92, 1.23, 45.01], [3.35, 5.48, 44.71], [0.5, 2.64, 44.71], [4.77, 4.06, 44.46], [4.76, 1.23, 44.46], [0.54, 5.48, 42.85], [3.31, 2.65, 42.85], [3.06, 5.48, 42.66], [0.79, 2.65, 42.66], [3.63, 2.65, 40.44], [0.22, 5.47, 40.44], [0.47, 2.65, 40.25], [3.38, 5.48, 40.25], [1.92, 4.06, 38.64], [1.93, 1.23, 38.64], [3.34, 2.64, 38.39], [0.51, 5.48, 38.39], [4.76, 4.06, 38.09], [4.77, 1.23, 38.1], [3.36, 5.55, 36.35], [0.49, 2.71, 36.36], [0.86, 5.44, 36.37], [3.02, 2.52, 36.35], [4.52, 4.25, 34.61], [5.05, 1.45, 34.47], [0.51, 5.42, 34.35], [3.33, 2.59, 34.3], [1.64, 3.73, 34.21], [2.22, 0.87, 34.09], [3.41, 5.29, 32.38], [0.4, 2.66, 32.38], [0.26, 5.38, 32.32], [3.57, 2.77, 32.29], [0.81, 8.32, 50.8], [3.04, 11.12, 50.8], [3.27, 8.32, 50.6], [0.58, 11.13, 50.6], [4.76, 9.72, 49.02], [4.77, 6.89, 49.05], [0.5, 8.31, 48.78], [3.35, 11.14, 48.78], [1.92, 9.73, 48.45], [1.93, 6.9, 48.47], [0.54, 11.14, 46.73], [3.32, 8.31, 46.73], [3.72, 11.15, 46.74], [0.13, 8.3, 46.74], [1.93, 9.73, 45.01], [1.92, 6.89, 45.01], [3.35, 11.15, 44.71], [0.5, 8.31, 44.71], [4.77, 9.73, 44.46], [4.76, 6.9, 44.46], [0.54, 11.14, 42.85], [3.31, 8.32, 42.85], [3.06, 11.14, 42.66], [0.79, 8.31, 42.66], [3.63, 8.32, 40.44], [0.22, 11.14, 40.44], [0.47, 8.31, 40.25], [3.38, 11.14, 40.25], [1.92, 9.73, 38.64], [1.93, 6.89, 38.64], [3.34, 8.31, 38.39], [0.51, 11.14, 38.39], [4.76, 9.73, 38.09], [4.77, 6.9, 38.1], [3.36, 11.21, 36.38], [0.48, 8.36, 36.34], [0.85, 11.09, 36.35], [2.99, 8.29, 36.34], [4.52, 9.99, 34.55], [4.98, 7.08, 34.58], [0.53, 11.11, 34.33], [3.33, 8.28, 34.3], [1.6, 9.43, 34.0], [2.17, 6.6, 34.1], [3.44, 10.92, 32.38], [0.43, 7.91, 32.31], [0.18, 11.42, 32.18], [3.67, 8.38, 32.34]], "largest_force_eV_per_A": 0.071}, "notes_on_the_results": {"known_limit": "Our DFT code often warns that a k-mesh, which is shifted off Γ, lacks the crystal's symmetry. For 107 bulk crystals with that warning, the HSE06 gaps were within 0.1 eV of VASP's. Its effect on the slabs is untested. ", "warnings": ["Cu₂ZnSnSe₄'s bare levels, and so the dipole, are those of its partly filled plane, and may be far from a real surface's. So may the line-up, where the crystals hardly bond.", "r²SCAN all but closes Cu₂ZnSnSe₄'s gap, so its edges are less sure."]}, "run_times": ["structure search with the learned potential PET-MAD and D3 (160 atoms): 386 s on 16 vCPUs (AMD EPYC).", "r²SCAN+rVV10 potentials and edges of a bulk crystal in our DFT code, 2 runs (8 to 24 atoms): 9 to 11 s each on 16 vCPUs (AMD EPYC).", "HSE06 band edges of a bulk crystal in our DFT code (8 atoms): 23 s on 16 vCPUs (Intel Xeon).", "HSE06 band edges of a bulk crystal in our DFT code (24 atoms): 8 s on 60 vCPUs (AMD EPYC).", "r²SCAN+rVV10 relaxation of a slab in our DFT code, 5 runs (64 to 160 atoms): 67 to 2,585 s each on 16 vCPUs (Intel Xeon).", "r²SCAN+rVV10 single point of a slab in our DFT code, 5 runs (64 to 160 atoms): 46 to 538 s each on 16 vCPUs (Intel Xeon)."]}